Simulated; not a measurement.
{"series": "Mg clusters on bare TiC(100)", "what_changes": "the number of atoms", "about": "These values are gathered from the members' own records, and the series may have further members that aren't given here. A pair of members is compared in the methods that have both. The methods disagree on it if two put it in opposite orders, each by more than any stated margin, and it's otherwise too close to tell if one is within that margin. Signs are counted likewise. A percentage is null where the mean size is within the margin. Agreement between methods doesn't show that they're right.", "quantities": [{"quantity": "binding of the last atom, against a lone adatom, in eV", "methods_and_checks": ["Slab DFT in our DFT code, on the lowest flat and heaped clusters that a search with learned potentials and DFT found. Each semilocal method relaxed those, and any hybrid's or VASP's values are single points. A positive binding is a gain. One that breaks or much stretches a bond of the slab counts as reacted, and is used only where no other was found, or where most clusters react. A cluster is heaped if an atom sits on top of others, or stands over 1.2 Å above one and clearly further from the slab, so an upright one counts. Any other is called flat, and can be tilted, puckered or even three-dimensional. Either may be a saddle. This method missed our own marks against measurements. In r²SCAN+rVV10, dimers' binding on metals had a median error of 47% (0.09 eV; always guessing the measured median gives 34%), too strong in 6 of 14, with the right sign in 10 of 11 changes over 0.1 eV. Lone atoms' binding, nearly all on metals, had a median error of 26% (0.53 eV; always guessing the measured median gives 15%), too strong in 21 of 26, with the right sign in 48 of 62 changes over 0.1 eV. Whether the flat cluster of six is the lower gave the observed wetting in 50 of 59 pairs, and wrongly said 'wets' in 9 and 'does not wet' in 0, while guessing that metals alone are wetted gets 50. No nitride, silica or passivated face was among these. The search can miss a form's lowest cluster, and the slab, its mesh or a sheet's cell can be too small. A search of twice the effort from another seed, on 25 random pairs whose surface mostly stays intact, ended over 0.1 eV lower for 8 of 129 structures and as much higher for 1 (by at most 1.2 eV, or 11% of that one's binding against free atoms). It found 6 forms that the first hadn't, and missed 3. With a denser mesh (and a metal one layer thicker) or a wider sheet, the binding per atom of 12 clusters of four against free atoms moved by at most 0.09 eV (2%). Heaped less flat moved by at most 0.11 eV (10% of its mean size), but for one case whose new search missed the lowest heap, by 2.0 eV."], "members": [{"member": "2 atoms", "r²SCAN+rVV10": 0.52, "RPBE": 0.64, "PBEsol": 0.71}, {"member": "3 atoms", "r²SCAN+rVV10": 0.64, "RPBE": 0.76, "PBEsol": 0.72}, {"member": "4 atoms", "note": "Its own record lists doubts.", "r²SCAN+rVV10": 0.74, "RPBE": 0.91, "PBEsol": 0.97}, {"member": "5 atoms", "note": "Its own record lists doubts.", "r²SCAN+rVV10": 0.63, "RPBE": 0.57, "PBEsol": 0.66}, {"member": "6 atoms", "note": "Its own record lists doubts.", "r²SCAN+rVV10": 0.89, "RPBE": 1.03, "PBEsol": 1.08}], "agreement": {"margin": 0.05, "all methods": {"on_each_member's_sign": {"agree": 5, "disagree": 0}, "on_each_pair's_order": {"agree": 7, "disagree": 1, "too_close_to_tell": 2}}, "RPBE against r²SCAN+rVV10": {"on_each_member's_sign": {"agree": 5, "disagree": 0}, "on_each_pair's_order": {"agree": 8, "disagree": 1, "too_close_to_tell": 1}, "mean_difference": 0.098, "mean_absolute_difference_as_percent_of_the_mean_size": 17.8, "mean_absolute_difference_in_changes_between_members_as_percent_of_their_mean_size": 56.5}, "PBEsol against r²SCAN+rVV10": {"on_each_member's_sign": {"agree": 5, "disagree": 0}, "on_each_pair's_order": {"agree": 7, "disagree": 0, "too_close_to_tell": 3}, "mean_difference": 0.144, "mean_absolute_difference_as_percent_of_the_mean_size": 21.1, "mean_absolute_difference_in_changes_between_members_as_percent_of_their_mean_size": 60.0}}}, {"quantity": "energy per atom over the bulk metal, in eV", "methods_and_checks": ["Slab DFT in our DFT code, on the lowest flat and heaped clusters that a search with learned potentials and DFT found. Each semilocal method relaxed those, and any hybrid's or VASP's values are single points. A positive binding is a gain. One that breaks or much stretches a bond of the slab counts as reacted, and is used only where no other was found, or where most clusters react. A cluster is heaped if an atom sits on top of others, or stands over 1.2 Å above one and clearly further from the slab, so an upright one counts. Any other is called flat, and can be tilted, puckered or even three-dimensional. Either may be a saddle. This method missed our own marks against measurements. In r²SCAN+rVV10, dimers' binding on metals had a median error of 47% (0.09 eV; always guessing the measured median gives 34%), too strong in 6 of 14, with the right sign in 10 of 11 changes over 0.1 eV. Lone atoms' binding, nearly all on metals, had a median error of 26% (0.53 eV; always guessing the measured median gives 15%), too strong in 21 of 26, with the right sign in 48 of 62 changes over 0.1 eV. Whether the flat cluster of six is the lower gave the observed wetting in 50 of 59 pairs, and wrongly said 'wets' in 9 and 'does not wet' in 0, while guessing that metals alone are wetted gets 50. No nitride, silica or passivated face was among these. The search can miss a form's lowest cluster, and the slab, its mesh or a sheet's cell can be too small. A search of twice the effort from another seed, on 25 random pairs whose surface mostly stays intact, ended over 0.1 eV lower for 8 of 129 structures and as much higher for 1 (by at most 1.2 eV, or 11% of that one's binding against free atoms). It found 6 forms that the first hadn't, and missed 3. With a denser mesh (and a metal one layer thicker) or a wider sheet, the binding per atom of 12 clusters of four against free atoms moved by at most 0.09 eV (2%). Heaped less flat moved by at most 0.11 eV (10% of its mean size), but for one case whose new search missed the lowest heap, by 2.0 eV."], "members": [{"member": "2 atoms", "r²SCAN+rVV10": 0.39, "RPBE": 0.55, "PBEsol": 0.38}, {"member": "3 atoms", "r²SCAN+rVV10": 0.26, "RPBE": 0.4, "PBEsol": 0.26}, {"member": "4 atoms", "note": "Its own record lists doubts.", "r²SCAN+rVV10": 0.17, "RPBE": 0.29, "PBEsol": 0.14}, {"member": "5 atoms", "note": "Its own record lists doubts.", "r²SCAN+rVV10": 0.14, "RPBE": 0.29, "PBEsol": 0.13}, {"member": "6 atoms", "note": "Its own record lists doubts.", "r²SCAN+rVV10": 0.08, "RPBE": 0.22, "PBEsol": 0.05}], "agreement": {"margin": 0.04, "all methods": {"on_each_member's_sign": {"agree": 5, "disagree": 0}, "on_each_pair's_order": {"agree": 9, "disagree": 0, "too_close_to_tell": 1}}, "RPBE against r²SCAN+rVV10": {"on_each_member's_sign": {"agree": 5, "disagree": 0}, "on_each_pair's_order": {"agree": 9, "disagree": 0, "too_close_to_tell": 1}, "mean_difference": 0.142, "mean_absolute_difference_as_percent_of_the_mean_size": 68.3, "mean_absolute_difference_in_changes_between_members_as_percent_of_their_mean_size": 12.2}, "PBEsol against r²SCAN+rVV10": {"on_each_member's_sign": {"agree": 5, "disagree": 0}, "on_each_pair's_order": {"agree": 9, "disagree": 0, "too_close_to_tell": 1}, "mean_difference": -0.016, "mean_absolute_difference_as_percent_of_the_mean_size": 7.7, "mean_absolute_difference_in_changes_between_members_as_percent_of_their_mean_size": 10.8}}}, {"quantity": "heaped less flat, for the whole cluster (positive if flat is lower), in eV", "methods_and_checks": ["Slab DFT in our DFT code, on the lowest flat and heaped clusters that a search with learned potentials and DFT found. Each semilocal method relaxed those, and any hybrid's or VASP's values are single points. A positive binding is a gain. One that breaks or much stretches a bond of the slab counts as reacted, and is used only where no other was found, or where most clusters react. A cluster is heaped if an atom sits on top of others, or stands over 1.2 Å above one and clearly further from the slab, so an upright one counts. Any other is called flat, and can be tilted, puckered or even three-dimensional. Either may be a saddle. This method missed our own marks against measurements. In r²SCAN+rVV10, dimers' binding on metals had a median error of 47% (0.09 eV; always guessing the measured median gives 34%), too strong in 6 of 14, with the right sign in 10 of 11 changes over 0.1 eV. Lone atoms' binding, nearly all on metals, had a median error of 26% (0.53 eV; always guessing the measured median gives 15%), too strong in 21 of 26, with the right sign in 48 of 62 changes over 0.1 eV. Whether the flat cluster of six is the lower gave the observed wetting in 50 of 59 pairs, and wrongly said 'wets' in 9 and 'does not wet' in 0, while guessing that metals alone are wetted gets 50. No nitride, silica or passivated face was among these. The search can miss a form's lowest cluster, and the slab, its mesh or a sheet's cell can be too small. A search of twice the effort from another seed, on 25 random pairs whose surface mostly stays intact, ended over 0.1 eV lower for 8 of 129 structures and as much higher for 1 (by at most 1.2 eV, or 11% of that one's binding against free atoms). It found 6 forms that the first hadn't, and missed 3. With a denser mesh (and a metal one layer thicker) or a wider sheet, the binding per atom of 12 clusters of four against free atoms moved by at most 0.09 eV (2%). Heaped less flat moved by at most 0.11 eV (10% of its mean size), but for one case whose new search missed the lowest heap, by 2.0 eV."], "members": [{"member": "3 atoms", "r²SCAN+rVV10": 0.84, "RPBE": 0.57, "PBEsol": 0.82}, {"member": "5 atoms", "note": "Its own record lists doubts.", "r²SCAN+rVV10": 0.29, "RPBE": 0.12, "PBEsol": 0.24}, {"member": "6 atoms", "note": "Its own record lists doubts.", "r²SCAN+rVV10": 0.74, "RPBE": 0.65, "PBEsol": 0.88}], "agreement": {"margin": 0.05, "all methods": {"on_each_member's_sign": {"agree": 3, "disagree": 0}, "on_each_pair's_order": {"agree": 2, "disagree": 1}}, "RPBE against r²SCAN+rVV10": {"on_each_member's_sign": {"agree": 3, "disagree": 0}, "on_each_pair's_order": {"agree": 2, "disagree": 1}, "mean_difference": -0.177, "mean_absolute_difference_as_percent_of_the_mean_size": 28.3, "mean_absolute_difference_in_changes_between_members_as_percent_of_their_mean_size": 32.7}, "PBEsol against r²SCAN+rVV10": {"on_each_member's_sign": {"agree": 3, "disagree": 0}, "on_each_pair's_order": {"agree": 2, "disagree": 1}, "mean_difference": 0.0233, "mean_absolute_difference_as_percent_of_the_mean_size": 11.2, "mean_absolute_difference_in_changes_between_members_as_percent_of_their_mean_size": 34.5}}}]}